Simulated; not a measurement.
{"material": "P-4m2 CdZnTe₂(001) [zincblende (100)] on C2/c Li₃TaO₄(001)", "family": "junctions of semiconductors and insulators", "design": {"substrate": "Li3TaO4", "film": "CdZnTe2", "fit": 1}, "method": "One abrupt interface between two stoichiometric slabs in vacuum, at 0 K, with the film strained to the substrate. Indices are on the axes of each space group's standard setting. Each crystal was relaxed beforehand in r²SCAN+rVV10 in VASP. The learned potential PET-MAD ranked its faces and endings, and with D3 chose the arrangement, and but for magnetic metals and some other magnets set the film's thinning and inner displacements and each slab's far face, which DFT holds as they are. r²SCAN+rVV10 in our DFT code (PAW, 480 eV, dipole correction) relaxed up to 6 Å on each side of the interface, and the same atoms of each slab alone, for up to three pairs of endings. The values are those of the pair with the highest work of separation less the cost of its two cuts, which is the potential's less what the bare slabs gain in DFT. Band edges are those of the unstrained bulk crystals in HSE06, plus any spin–orbit shift from r²SCAN in VASP, lined up by the atoms' potentials in each slab's middle, and followed to the interface along any field there.", "check_against_measurements": {"summary": "The valence offsets were compared with published measurements on 103 pairs, whatever face was measured, and the conduction offsets on 40, many of them derived from measured gaps. They were 0.91 and 0.93 eV off (root mean square). Half of the valence offsets were within 0.38 eV, but 19 missed by over 1 eV, and the worst by 3.9 eV. Sorted afterwards, those with a face that is said to be made neutral by a partly filled plane, or with a warning of a field, did no better than predicting no change, and those with a gap of over 6 eV were about 1.2 eV off. The work and the dipole are unchecked. About a fifth of the library was added after this comparison: most of its magnets, ordered alloys and semimetals, every crystal of over 24 atoms, and those with Pr, Nd or a noble gas.", "properties": {"valence offset": {"bar": "missed, with a mean error in a change of 0.92 eV, against a bar of 0.35 and 1.76 for predicting no change", "least_change_taken_as_resolved": "0.95 eV"}, "conduction offset": {"bar": "missed, with a mean error in a change of 0.70 eV, against a bar of 0.35 and 1.42 for predicting no change", "least_change_taken_as_resolved": "0.95 eV"}}}, "warnings": ["Under this face, CdZnTe₂'s ordered cell has planes with unlike shares of Cd and Zn, where a random alloy's are alike. So its bare levels and the values belong to this ordering and ending, and needn't be the alloy's.", "Only those faces of Li₃TaO₄ that have small cells were tried, so it may have one of lower energy.", "CdZnTe₂ is a small ordered cell, which stands for a crystal whose mixed atoms are usually disordered. Its gap and band edges may differ from a random one's by a few tenths of an eV.", "Nothing tests how far the two crystals would react in time, or whether this interface could be grown. Other faces, endings or oxygen contents can give very different values."], "caution": "Some of these results are doubtful; see the notes after them.", "substrate": {"formula": "Li3TaO4", "space_group": "C2/c", "lattice_lengths_A": [8.431, 8.459, 9.246], "face": "(001)", "cells_in_the_ending": 1, "outer_planes_before_relaxing": "Li₃TaO₄, Li₃TaO₄ at 2.2 Å", "on_the_relaxed_bare_face": "each element's outermost atom lies at a depth of 0.0 Å for O, 0.2 Å for Li and 0.6 Å for Ta", "hse06_gap_eV": 6.16, "r2scan_rvv10_gap_without_spin_orbit_coupling_eV": 5.12, "spin_orbit_coupling_included": true, "bare_ionisation_energy_eV": 7.78, "bare_electron_affinity_eV": 1.62}, "film": {"formula": "CdZnTe2", "space_group": "P-4m2", "lattice_lengths_A": [4.431, 4.431, 6.381], "face": "(001)", "cells_in_the_ending": 2, "outer_planes_before_relaxing": "Zn, Te₂ at 1.5 Å", "on_the_relaxed_bare_face": "each element's outermost atom lies at a depth of 0.0 Å for Zn, 0.0 Å for Te and 1.9 Å for Cd", "note": "The lattice lengths are the unstrained crystal's, and the bare levels the strained film's.", "hse06_gap_eV": 1.53, "r2scan_rvv10_gap_without_spin_orbit_coupling_eV": 1.36, "spin_orbit_coupling_included": true, "bare_ionisation_energy_eV": 5.08, "bare_electron_affinity_eV": 3.55}, "fit": "2 cells of CdZnTe₂(001) on 1 of Li₃TaO₄(001), with [110] along [1-10], in 35.7 Å² and 112 atoms; the film is strained by −4.5% and −4.9% in the plane and +5.5% along its normal", "values": {"valence_offset_eV": 3.38, "conduction_offset_eV": -1.24, "work_of_separation_J_per_m2": 0.75, "shortest_distance_across_A": 1.96, "interface_dipole_eV": 0.69, "alignment": "straddling (type I), with the lower conduction edge in CdZnTe₂ and the higher valence edge in CdZnTe₂"}, "standard_errors": {}, "definitions": {"valence_offset_eV": "The film's valence edge less the substrate's.", "conduction_offset_eV": "The film's conduction edge less the substrate's.", "work_of_separation_J_per_m2": "The energy to part the interface into two relaxed slabs, with the film still strained.", "shortest_distance_across_A": "The shortest distance between an atom of the substrate and one of the film.", "interface_dipole_eV": "How far joining raises the film's levels against the substrate's, from where a common vacuum level puts them."}, "search": ["the learned potential PET-MAD, with D3's dispersion, relaxed 32 placings of 2 pairs of endings, and has a work of separation of 0.81 J/m² for this one", "Li₃TaO₄ ends, before relaxing and in one cell of its face, in Li₃TaO₄, Li₃TaO₄ at 2.2 Å", "CdZnTe₂(001) is made neutral by a partly filled outer plane, and ends, before relaxing and in 2 cells of its face, in Zn, Te₂ at 1.5 Å", "CdZnTe₂'s indices are on its ordered cell's axes, and its (001) is the (100) face of its parent zincblende"], "other_endings": ["in the same DFT with Li₃TaO₄ ending in Li₃TaO₄, Li₃TaO₄ at 2.1 Å, which ranks 0.14 J/m² behind: valence offset +3.92 eV, conduction offset −0.71 eV, dipole +1.35 eV and work of separation 0.61 J/m², with a bare ionisation energy of 7.65 eV for Li₃TaO₄ and Zn–O nearest across (its joined cell's furthest atom, of Zn, moved 0.94 Å; less sure, for a rearranged bare slab)"], "bonding": "shortest distance across 1.96 Å (Zn–O, the film's atom first); contacts within 1.17 times their covalent radii and 0.7 Å of both atoms' shortest: Zn–O 2.8 per nm² at 1.96 Å, Te–Li 2.8 per nm² at 2.96 Å, Te–Ta 2.8 per nm² at 3.10 Å", "structure": {"cell_A": [[5.971, 0.0, 0.0], [-0.02, 5.971, 0.0], [0.0, 0.0, 60.48]], "symbols": "Li O O Li Ta O Li O O Li O Ta Li O O Li Li O O Li Ta O Li O O Li O Ta Li O O Li Li O O Li Ta O Li O O Li O Ta Li O O Li Li O O Li Ta O Li O O Li O Ta Li O O Li Li O O Li Ta O Li O O Li O Ta Li O O Li Zn Te Te Cd Cd Te Te Zn Zn Te Te Cd Cd Te Te Zn Zn Te Te Cd Cd Te Te Zn Zn Te Te Cd Cd Te Te Zn", "substrate_atoms": 80, "positions_from_the_learned_potential_A": [[0.89, 2.08, 7.55], [2.51, 0.97, 7.39], [5.02, 3.64, 7.35], [0.33, 5.12, 7.63], [3.94, 2.14, 7.82], [5.27, 0.81, 7.76], [3.65, 5.22, 7.6], [2.32, 3.66, 7.83], [3.72, 2.32, 9.7], [2.14, 0.74, 9.67], [0.76, 5.15, 9.69], [2.02, 3.76, 9.73], [5.52, 0.72, 9.77], [0.84, 2.29, 9.83], [3.63, 5.14, 9.86], [5.2, 3.75, 9.92], [3.7, 2.26, 11.77], [2.34, 3.82, 11.73], [5.17, 0.67, 11.77], [0.76, 2.0, 11.82], [3.71, 5.43, 11.83], [2.32, 0.7, 11.88], [0.73, 5.32, 11.93], [5.14, 3.83, 11.92], [3.8, 5.13, 13.79], [2.24, 3.65, 13.8], [0.67, 2.3, 13.83], [5.22, 3.53, 13.88], [2.23, 1.01, 13.89], [3.79, 2.3, 13.93], [0.64, 5.15, 13.98], [5.23, 0.73, 13.98], [3.73, 5.22, 15.84], [5.3, 3.83, 15.84], [2.18, 0.68, 15.89], [3.47, 2.25, 15.94], [0.94, 5.23, 15.94], [2.18, 3.81, 15.99], [0.83, 2.24, 16.02], [5.33, 0.67, 16.03], [0.63, 5.31, 17.9], [5.13, 3.74, 17.91], [3.78, 2.17, 17.95], [5.02, 0.75, 17.99], [2.48, 3.73, 18.0], [3.77, 5.29, 18.05], [0.66, 2.15, 18.09], [2.22, 0.76, 18.1], [0.72, 5.24, 19.96], [5.32, 0.83, 19.96], [2.16, 3.68, 20.0], [3.73, 4.97, 20.05], [0.74, 2.44, 20.06], [5.29, 3.68, 20.11], [3.72, 2.33, 20.14], [2.16, 0.85, 20.15], [0.81, 2.14, 22.02], [5.23, 0.65, 22.0], [3.64, 5.28, 22.07], [2.24, 0.56, 22.1], [5.21, 3.97, 22.11], [0.8, 5.29, 22.17], [3.62, 2.16, 22.21], [2.25, 3.72, 22.16], [0.76, 2.26, 24.06], [2.31, 0.86, 24.07], [5.16, 3.65, 24.11], [0.51, 5.24, 24.16], [3.94, 2.2, 24.19], [5.18, 0.8, 24.23], [3.84, 5.2, 24.19], [2.27, 3.65, 24.29], [3.64, 2.31, 26.11], [2.15, 0.8, 26.1], [0.82, 5.18, 26.16], [2.2, 3.91, 26.2], [5.19, 0.45, 26.28], [0.9, 2.39, 26.54], [3.65, 5.12, 26.24], [5.24, 3.78, 26.21], [3.73, 5.2, 53.13], [5.45, 3.48, 53.12], [2.03, 0.94, 53.11], [3.75, 2.21, 51.24], [0.75, 5.19, 51.25], [2.25, 3.7, 49.41], [5.24, 0.7, 49.41], [3.73, 5.19, 47.88], [0.76, 2.2, 47.88], [5.23, 3.7, 46.34], [2.26, 0.71, 46.34], [3.74, 2.21, 44.51], [0.75, 5.19, 44.51], [2.24, 3.7, 42.69], [5.24, 0.71, 42.69], [3.73, 5.19, 41.15], [0.76, 2.2, 41.15], [5.23, 3.7, 39.61], [2.26, 0.71, 39.61], [3.74, 2.21, 37.78], [0.75, 5.19, 37.78], [2.24, 3.7, 35.96], [5.24, 0.71, 35.96], [3.73, 5.19, 34.42], [0.76, 2.2, 34.42], [5.24, 3.7, 32.89], [2.26, 0.72, 32.89], [3.81, 2.16, 31.05], [0.72, 5.24, 31.05], [2.42, 3.85, 29.3], [5.01, 0.47, 29.22], [0.72, 2.16, 28.47]], "relaxed_positions_A": [[0.89, 2.08, 7.55], [2.51, 0.97, 7.39], [5.02, 3.64, 7.35], [0.33, 5.12, 7.63], [3.94, 2.14, 7.82], [5.27, 0.81, 7.76], [3.65, 5.22, 7.6], [2.32, 3.66, 7.83], [3.72, 2.32, 9.7], [2.14, 0.74, 9.67], [0.76, 5.15, 9.69], [2.02, 3.76, 9.73], [5.52, 0.72, 9.77], [0.84, 2.29, 9.83], [3.63, 5.14, 9.86], [5.2, 3.75, 9.92], [3.7, 2.26, 11.77], [2.34, 3.82, 11.73], [5.17, 0.67, 11.77], [0.76, 2.0, 11.82], [3.71, 5.43, 11.83], [2.32, 0.7, 11.88], [0.73, 5.32, 11.93], [5.14, 3.83, 11.92], [3.8, 5.13, 13.79], [2.24, 3.65, 13.8], [0.67, 2.3, 13.83], [5.22, 3.53, 13.88], [2.23, 1.01, 13.89], [3.79, 2.3, 13.93], [0.64, 5.15, 13.98], [5.23, 0.73, 13.98], [3.73, 5.22, 15.84], [5.3, 3.83, 15.84], [2.18, 0.68, 15.89], [3.47, 2.25, 15.94], [0.94, 5.23, 15.94], [2.18, 3.81, 15.99], [0.83, 2.24, 16.02], [5.33, 0.67, 16.03], [0.63, 5.31, 17.9], [5.13, 3.74, 17.91], [3.78, 2.17, 17.95], [5.02, 0.75, 17.99], [2.48, 3.73, 18.0], [3.77, 5.29, 18.05], [0.66, 2.15, 18.09], [2.22, 0.76, 18.1], [0.72, 5.24, 19.96], [5.32, 0.83, 19.96], [2.16, 3.68, 20.0], [3.73, 4.97, 20.05], [0.74, 2.44, 20.06], [5.29, 3.68, 20.11], [3.72, 2.33, 20.14], [2.16, 0.85, 20.15], [0.81, 2.14, 22.02], [5.23, 0.66, 22.02], [3.64, 5.28, 22.07], [2.24, 0.55, 22.11], [5.21, 3.97, 22.12], [0.8, 5.29, 22.17], [3.62, 2.16, 22.22], [2.24, 3.71, 22.19], [0.77, 2.24, 24.1], [2.31, 0.85, 24.07], [5.16, 3.65, 24.12], [0.5, 5.23, 24.18], [3.94, 2.21, 24.2], [5.18, 0.8, 24.23], [3.82, 5.2, 24.21], [2.28, 3.64, 24.29], [3.64, 2.31, 26.11], [2.17, 0.79, 26.12], [0.81, 5.16, 26.18], [2.2, 3.9, 26.21], [5.19, 0.47, 26.3], [0.89, 2.38, 26.52], [3.64, 5.12, 26.24], [5.23, 3.78, 26.24], [3.74, 5.2, 53.17], [5.46, 3.49, 53.15], [2.04, 0.95, 53.14], [3.76, 2.21, 51.28], [0.76, 5.19, 51.28], [2.26, 3.71, 49.44], [5.24, 0.71, 49.44], [3.74, 5.19, 47.91], [0.77, 2.21, 47.91], [5.24, 3.7, 46.37], [2.26, 0.72, 46.37], [3.75, 2.21, 44.54], [0.76, 5.2, 44.54], [2.25, 3.7, 42.72], [5.25, 0.72, 42.72], [3.74, 5.19, 41.18], [0.77, 2.21, 41.18], [5.24, 3.7, 39.64], [2.26, 0.72, 39.64], [3.75, 2.21, 37.81], [0.76, 5.2, 37.81], [2.25, 3.7, 35.99], [5.25, 0.72, 35.99], [3.74, 5.19, 34.45], [0.77, 2.21, 34.45], [5.26, 3.71, 32.91], [2.27, 0.73, 32.91], [3.82, 2.17, 31.1], [0.73, 5.25, 31.09], [2.41, 3.85, 29.3], [5.02, 0.48, 29.25], [0.72, 2.15, 28.46]], "largest_force_eV_per_A": 0.01}, "notes_on_the_results": {"warnings": ["CdZnTe₂'s bare levels, and so the dipole, are those of its partly filled plane, and may be far from a real surface's. So may the line-up, where the crystals hardly bond.", "Alone, the slab of CdZnTe₂ has rearranged, moving an atom of Zn by 1.5 Å. Its bare levels are that slab's, and the work is measured against it."]}, "run_times": ["structure search with the learned potential PET-MAD and D3 (112 atoms): 197 s on 16 vCPUs (Intel Xeon).", "r²SCAN+rVV10 potentials and edges of a bulk crystal in our DFT code, 2 runs (4 to 32 atoms): 5 to 25 s each on 16 vCPUs (AMD EPYC).", "HSE06 band edges of a bulk crystal in our DFT code (32 atoms): 13 s on 60 vCPUs (AMD EPYC).", "HSE06 band edges of a bulk crystal in our DFT code (4 atoms): 8 s on 16 vCPUs (AMD EPYC).", "r²SCAN+rVV10 relaxation of a slab in our DFT code, 5 runs (32 to 112 atoms): 47 to 929 s each on 16 vCPUs (AMD EPYC, Intel Xeon).", "r²SCAN+rVV10 single point of a slab in our DFT code, 5 runs (32 to 112 atoms): 22 to 193 s each on 16 vCPUs (AMD EPYC, Intel Xeon)."]}